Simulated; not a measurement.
{"material": "Ibam Ba₂ZnAs₂(010) on F-43m NdPdBi(100)", "family": "junctions of semiconductors and insulators", "design": {"substrate": "NdPdBi", "film": "Ba2ZnAs2", "fit": 1}, "method": "One abrupt interface between two stoichiometric slabs in vacuum, at 0 K, with the film strained to the substrate. Indices are on the axes of each space group's standard setting. Each crystal was relaxed beforehand in r²SCAN+rVV10 in VASP. The learned potential PET-MAD ranked its faces and endings, and with D3 chose the arrangement, and but for magnetic metals and some other magnets set the film's thinning and inner displacements and each slab's far face, which DFT holds as they are. r²SCAN+rVV10 in our DFT code (PAW, 480 eV, dipole correction) relaxed up to 6 Å on each side of the interface, and the same atoms of each slab alone, for up to three pairs of endings. The values are those of the pair with the highest work of separation less the cost of its two cuts, which is the potential's less what the bare slabs gain in DFT. Band edges are those of the unstrained bulk crystals in HSE06, plus any spin–orbit shift from r²SCAN in VASP, lined up by the atoms' potentials in each slab's middle, and followed to the interface along any field there.", "check_against_measurements": {"summary": "The valence offsets were compared with published measurements on 103 pairs, whatever face was measured, and the conduction offsets on 40, many of them derived from measured gaps. They were 0.91 and 0.93 eV off (root mean square). Half of the valence offsets were within 0.38 eV, but 19 missed by over 1 eV, and the worst by 3.9 eV. Sorted afterwards, those with a face that is said to be made neutral by a partly filled plane, or with a warning of a field, did no better than predicting no change, and those with a gap of over 6 eV were about 1.2 eV off. The work and the dipole are unchecked. About a fifth of the library was added after this comparison: most of its magnets, ordered alloys and semimetals, every crystal of over 24 atoms, and those with Pr, Nd or a noble gas.", "properties": {"valence offset": {"bar": "missed, with a mean error in a change of 0.92 eV, against a bar of 0.35 and 1.76 for predicting no change", "least_change_taken_as_resolved": "0.95 eV"}, "conduction offset": {"bar": "missed, with a mean error in a change of 0.70 eV, against a bar of 0.35 and 1.42 for predicting no change", "least_change_taken_as_resolved": "0.95 eV"}}}, "known_limit": "Our DFT code often warns that a k-mesh, which is shifted off Γ, lacks the crystal's symmetry. For 107 bulk crystals with that warning, the HSE06 gaps were within 0.1 eV of VASP's. Its effect on the slabs is untested.", "warnings": ["Spin–orbit coupling may close or invert NdPdBi's gap, which these edges don't allow for, so they may be out by a few tenths of an eV.", "The 4f electrons of Nd are held in the core, as for a trivalent atom, by pslibrary's PAW files with an added f projector that was set by agreement with VASP.", "In real NdPdBi, 4f levels can lie inside this gap, which may then be narrower, and neither code has them.", "Nothing tests how far the two crystals would react in time, or whether this interface could be grown. Other faces, endings or oxygen contents can give very different values."], "caution": "Some of these results are doubtful; see the notes after them.", "substrate": {"formula": "NdPdBi", "space_group": "F-43m", "lattice_lengths_A": [6.797, 6.797, 6.797], "face": "(100)", "cells_in_the_ending": 2, "outer_planes_before_relaxing": "Pd, Nd₂Bi₂ at 1.7 Å", "on_the_relaxed_bare_face": "each element's outermost atom lies at a depth of 0.0 Å for Pd, 1.2 Å for Bi and 1.3 Å for Nd", "hse06_gap_eV": 0.21, "r2scan_rvv10_gap_without_spin_orbit_coupling_eV": 0.22, "spin_orbit_coupling_included": true, "bare_ionisation_energy_eV": 3.64, "bare_electron_affinity_eV": 3.42}, "film": {"formula": "Ba2ZnAs2", "space_group": "Ibam", "lattice_lengths_A": [6.881, 13.437, 6.543], "face": "(010)", "cells_in_the_ending": 1, "outer_planes_before_relaxing": "Ba₂, As₂ at 0.4 Å, Zn₂ at 1.9 Å", "on_the_relaxed_bare_face": "each element's outermost atom lies at a depth of 0.0 Å for Ba, 0.4 Å for As and 1.9 Å for Zn", "note": "The lattice lengths are the unstrained crystal's, and the bare levels the strained film's.", "hse06_gap_eV": 1.12, "r2scan_rvv10_gap_without_spin_orbit_coupling_eV": 0.87, "spin_orbit_coupling_included": true, "bare_ionisation_energy_eV": 3.03, "bare_electron_affinity_eV": 1.91}, "fit": "1 cell of Ba₂ZnAs₂(010) on 2 of NdPdBi(100), with [100] along [001], in 46.2 Å² and 82 atoms; the film is strained by +3.9% and −1.2% in the plane and −0.4% along its normal", "values": {"valence_offset_eV": -1.07, "conduction_offset_eV": -0.16, "work_of_separation_J_per_m2": 1.24, "shortest_distance_across_A": 2.79, "interface_dipole_eV": -1.68, "alignment": "staggered (type II), with the lower conduction edge in Ba₂ZnAs₂ and the higher valence edge in NdPdBi"}, "standard_errors": {"valence_offset_eV": 0.2, "conduction_offset_eV": 0.2, "interface_dipole_eV": 0.2}, "definitions": {"valence_offset_eV": "The film's valence edge less the substrate's.", "conduction_offset_eV": "The film's conduction edge less the substrate's.", "work_of_separation_J_per_m2": "The energy to part the interface into two relaxed slabs, with the film still strained.", "shortest_distance_across_A": "The shortest distance between an atom of the substrate and one of the film.", "interface_dipole_eV": "How far joining raises the film's levels against the substrate's, from where a common vacuum level puts them.", "standard_errors": "Rough allowances for tied endings, a field in a slab, charge in r²SCAN's bands or a semimetal's gap on the k-mesh. They aren't statistical, and leave out the method's own error."}, "search": ["the learned potential PET-MAD, with D3's dispersion, relaxed 32 placings, and has a work of separation of 1.26 J/m² for this one", "NdPdBi(100) is made neutral by a partly filled outer plane, and ends, before relaxing and in 2 cells of its face, in Pd, Nd₂Bi₂ at 1.7 Å", "Ba₂ZnAs₂ ends, before relaxing and in one cell of its face, in Ba₂, As₂ at 0.4 Å, Zn₂ at 1.9 Å", "the potential has no spin, and was given La in place of Nd"], "other_endings": [], "bonding": "shortest distance across 2.79 Å (As–Pd, the film's atom first); contacts within 1.17 times their covalent radii and 0.7 Å of both atoms' shortest: As–Pd 4.3 per nm² at 2.79–2.80 Å, Ba–Pd 4.3 per nm² at 3.24 Å, As–Nd 4.3 per nm² at 3.35–3.36 Å, Ba–Bi 4.3 per nm² at 3.39 Å", "structure": {"cell_A": [[4.806, 4.806, 0.0], [-4.806, 4.806, 0.0], [0.0, 0.0, 64.0]], "symbols": "Pd Nd Bi Nd Bi Pd Pd Nd Bi Nd Bi Pd Pd Nd Bi Nd Bi Pd Pd Nd Bi Nd Bi Pd Pd Nd Bi Nd Bi Pd Pd Nd Bi Nd Bi Pd Pd Nd Bi Nd Bi Pd Ba Ba As As Zn Zn As As Ba Ba Ba Ba As As Zn Zn As As Ba Ba Ba Ba As As Zn Zn As As Ba Ba Ba Ba As As Zn Zn As As Ba Ba", "substrate_atoms": 42, "positions_from_the_learned_potential_A": [[-0.01, 2.41, 7.65], [-0.01, 9.59, 8.98], [2.34, 7.22, 8.94], [-0.01, 4.85, 8.97], [-2.35, 7.22, 8.94], [2.39, 4.81, 10.71], [-2.41, 4.81, 10.71], [2.4, 2.41, 12.39], [-0.0, 4.81, 12.41], [-2.4, 2.41, 12.39], [4.8, 4.81, 12.41], [-0.0, 2.4, 14.14], [-0.0, 7.21, 14.14], [0.0, 0.0, 15.83], [-2.4, 2.4, 15.83], [0.0, 4.81, 15.83], [2.4, 2.4, 15.83], [2.4, 4.81, 17.53], [-2.4, 4.81, 17.53], [2.4, 2.4, 19.23], [0.0, 4.81, 19.23], [-2.4, 2.4, 19.23], [0.0, 0.0, 19.23], [0.0, 2.4, 20.93], [-0.0, 7.21, 20.93], [0.0, 0.0, 22.63], [-2.4, 2.4, 22.63], [0.0, 4.81, 22.63], [2.4, 2.4, 22.63], [2.4, 4.81, 24.33], [-2.4, 4.81, 24.33], [-2.4, 7.2, 26.05], [0.01, 4.81, 26.09], [-2.4, 2.42, 26.05], [4.8, 4.81, 26.09], [0.01, 2.4, 27.77], [0.01, 7.21, 27.77], [-0.04, 0.04, 29.64], [-2.42, 2.44, 29.4], [0.06, 4.76, 29.64], [-2.37, 7.16, 29.4], [-2.38, 4.78, 31.27], [-4.61, 5.0, 56.35], [-0.18, 4.63, 56.35], [2.18, 6.98, 55.91], [-2.15, 7.45, 55.91], [2.42, 4.81, 54.48], [0.02, 7.22, 54.47], [0.25, 5.04, 53.1], [-0.23, 9.38, 53.1], [-2.65, 6.95, 52.64], [-2.13, 2.67, 52.64], [0.27, 5.07, 49.7], [4.55, 4.55, 49.7], [-2.63, 6.96, 49.28], [-2.17, 2.66, 49.28], [-2.4, 4.81, 47.84], [0.01, 2.41, 47.85], [0.24, 0.26, 46.41], [-0.23, 4.56, 46.41], [2.15, 6.95, 45.99], [-2.14, 7.47, 45.99], [-4.54, 5.07, 43.01], [-0.26, 4.55, 43.01], [2.18, 6.96, 42.59], [2.64, 2.66, 42.59], [2.41, 4.81, 41.15], [0.01, 7.21, 41.15], [0.24, 5.06, 39.71], [-0.23, 9.36, 39.71], [2.15, 2.15, 39.29], [-2.14, 2.67, 39.29], [0.22, 5.06, 36.37], [-0.22, 9.38, 36.37], [-2.65, 6.96, 35.9], [-2.13, 2.65, 35.9], [-2.4, 4.8, 34.41], [0.02, 2.41, 34.43], [-4.52, 5.06, 32.94], [-0.26, 4.56, 32.95], [2.13, 6.78, 32.8], [2.72, 2.8, 32.8]], "relaxed_positions_A": [[-0.01, 2.41, 7.65], [-0.01, 9.59, 8.98], [2.34, 7.22, 8.94], [-0.01, 4.85, 8.97], [-2.35, 7.22, 8.94], [2.39, 4.81, 10.71], [-2.41, 4.81, 10.71], [2.4, 2.41, 12.39], [-0.0, 4.81, 12.41], [-2.4, 2.41, 12.39], [4.8, 4.81, 12.41], [0.0, 2.4, 14.14], [0.0, 7.21, 14.14], [0.0, 0.0, 15.83], [-2.4, 2.4, 15.83], [0.0, 4.81, 15.83], [2.4, 2.4, 15.83], [2.4, 4.81, 17.53], [-2.4, 4.81, 17.53], [2.4, 2.4, 19.23], [0.0, 4.81, 19.23], [-2.4, 2.4, 19.23], [0.0, 0.0, 19.23], [0.0, 2.4, 20.93], [0.0, 7.21, 20.93], [0.0, 0.0, 22.63], [-2.4, 2.4, 22.63], [0.0, 4.81, 22.63], [2.4, 2.4, 22.63], [2.4, 4.81, 24.33], [-2.4, 4.81, 24.33], [-2.4, 7.2, 26.02], [0.01, 4.81, 26.05], [-2.4, 2.41, 26.02], [4.8, 4.8, 26.05], [0.0, 2.4, 27.73], [0.0, 7.21, 27.75], [-0.04, 0.04, 29.53], [-2.42, 2.42, 29.35], [0.05, 4.76, 29.53], [-2.38, 7.19, 29.35], [-2.4, 4.8, 31.06], [-4.61, 5.0, 56.31], [-0.18, 4.63, 56.31], [2.18, 6.98, 55.87], [-2.15, 7.45, 55.86], [2.42, 4.81, 54.44], [0.02, 7.22, 54.43], [0.25, 5.04, 53.06], [-0.22, 9.38, 53.06], [-2.65, 6.95, 52.6], [-2.13, 2.67, 52.6], [0.27, 5.07, 49.66], [4.55, 4.55, 49.66], [-2.63, 6.96, 49.24], [-2.17, 2.66, 49.24], [-2.4, 4.81, 47.8], [0.01, 2.41, 47.81], [0.24, 0.25, 46.37], [-0.23, 4.56, 46.36], [2.15, 6.95, 45.94], [-2.13, 7.47, 45.94], [-4.54, 5.07, 42.97], [-0.26, 4.55, 42.97], [2.18, 6.96, 42.55], [2.64, 2.66, 42.55], [2.41, 4.81, 41.1], [0.01, 7.21, 41.11], [0.24, 5.06, 39.67], [-0.23, 9.36, 39.67], [2.15, 2.15, 39.25], [-2.13, 2.66, 39.25], [0.23, 5.04, 36.28], [-0.22, 9.38, 36.28], [-2.66, 6.96, 35.86], [-2.13, 2.65, 35.86], [-2.39, 4.8, 34.35], [0.01, 2.4, 34.35], [-4.51, 5.04, 32.87], [-0.28, 4.57, 32.87], [2.13, 6.83, 32.71], [2.7, 2.77, 32.71]], "largest_force_eV_per_A": 0.018}, "notes_on_the_results": {"warnings": ["NdPdBi's bare levels, and so the dipole, are those of its partly filled plane, and may be far from a real surface's. So may the line-up, where the crystals hardly bond.", "In r²SCAN's narrower gaps the two crystals' bands overlap, so charge that passes between them may make the offsets too small."]}, "run_times": ["structure search with the learned potential PET-MAD and D3 (82 atoms): 138 s on 16 vCPUs (AMD EPYC).", "r²SCAN+rVV10 potentials and edges of a bulk crystal in our DFT code, 2 runs (3 to 10 atoms): 4 to 11 s each on 16 vCPUs (AMD EPYC).", "HSE06 band edges of a bulk crystal in our DFT code (3 atoms): 20 s on 16 vCPUs (AMD EPYC).", "HSE06 band edges of a bulk crystal in our DFT code (10 atoms): 13 s on 16 vCPUs (AMD EPYC).", "r²SCAN+rVV10 relaxation of a slab in our DFT code, 3 runs (40 to 82 atoms): 203 to 745 s each on 16 vCPUs (Intel Xeon).", "r²SCAN+rVV10 single point of a slab in our DFT code, 3 runs (40 to 82 atoms): 36 to 170 s each on 16 vCPUs (AMD EPYC, Intel Xeon)."]}